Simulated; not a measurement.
{"formula": "RaFe2S3", "space_group": "Amm2", "property": "Bader charges", "method": {"name": "r²SCAN, with Bader's analysis of the density", "program": "our DFT code", "known_error": "In our tests on over 100 crystals, our DFT code's and VASP's mean charges of an element differed by 0.01 e in the median, and by about 0.3 e at most, in perchlorates, where our DFT code's match a calculation with all the electrons."}, "notes": ["Sites are numbered by element in the order of the structure's list, and are given only where an element's atoms differ by 0.05 e or more.", "A Bader charge is not an oxidation state: in a salt it's usually smaller, and in an alloy it also counts how the atoms share the space.", "Our own script averages the atoms' charges, and gives any maximum of the density on a bond between two like atoms of a non-metal or metalloid to those atoms.", "The values leave out spin–orbit coupling.", "The remaining notes are on the crystal's structure and ground state.", "Nearly all the compounds of Ra from which the hull is built are copies of like elements' compounds, so a missing competing phase is likelier than usual.", "r²SCAN can choose the wrong magnetic order, or give one to a crystal that really has none."], "caution": "The crystal's structure or ground state is in some doubt; see the notes after the results.", "structure": {"cell": {"a": 5.309, "b": 8.936, "c": 11.779}, "sites": [["Ra", "2a", 0, 0, 0], ["Ra", "2b", 0.5, 0, 0.3772], ["Fe", "8f", 0.2393, 0.1449, 0.6871], ["S", "2a", 0, 0, 0.5567], ["S", "2b", 0.5, 0, 0.7998], ["S", "4d", 0, 0.2142, 0.3058], ["S", "4e", 0.5, 0.2145, 0.0758]], "relaxed_in": "r²SCAN", "starting_structure": "a guess, made by putting other elements into another crystal's structure, with its cell estimated from like compounds, by learned potentials and a fit to DFT's volumes"}, "values": {"mean_charges_e": {"Ra": 1.6, "Fe": 0.89, "S": -1.12}, "charges_of_unlike_sites_e": {"S1": -1.08, "S2": -1.04, "S3": -1.14, "S4": -1.17}, "mean_basin_volumes_Å3": {"Ra": 31.4, "Fe": 11.7, "S": 28.3}}, "ground_state": {"method": "r²SCAN", "program": "our DFT code", "energy_above_hull_meV_per_atom": 0, "magnetic_order": "antiferromagnetic"}, "notes_on_the_results": {"notes": ["The remaining notes are on the crystal's structure and ground state.", "The crystal's relaxation began in space group Cmcm with 12 atoms in the primitive cell, and didn't keep that symmetry.", "Without a U, the gap in r²SCAN of a compound with moments on an open d shell can be several times too narrow."]}, "run_times": {"this_property": ["Our DFT code, r²SCAN single point with Bader charges (24 atoms, 75 k-points, spin-polarised): 2.0 min on 16 vCPUs (Intel Xeon)."]}}